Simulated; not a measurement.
{"property": "how strain changes a point defect's energies", "host": "rutile GeO2", "formula": "GeO2", "defect": "a vacancy of Ge", "symbol": "v_Ge", "method": "Plane-wave PAW DFT, in a supercell of 144 sites with one k-point away from Γ, Gaussian smearing of 0.01 eV and no symmetry, at 0 K and without vibrations, dispersion or spin–orbit coupling. Each charge starts from its own lowest site, structure and spin, which a search of many sites, rebonded shapes and random moves had found in r²SCAN and HSE06, without strain and with an older build. HSE06 relaxed the atoms to 0.005 eV/Å without strain, and to 0.01 at each strain of the series. DD-r²SCAN and r²SCAN each moved the atoms again, without strain. Each method has its own lattice and elastic constants, and its cutoff's middle is 510 eV in HSE06, 570 eV in DD-r²SCAN and 570 eV in r²SCAN. DD-r²SCAN is a dielectric-dependent global hybrid on r²SCAN, whose 24.9% of exact exchange is the inverse of r²SCAN's optical permittivity. G₀W₀ gives only the slope of the host's gap, on r²SCAN's orbitals and lattice and among 4×4×4 k-points, and warned that its gap or screening isn't converged. Each relaxed cell was searched for lower electronic states, with an open shell's net spin held. A strained one starts from the unstrained structure and magnetic order, so another form may come lower under strain. Dipoles come from the stress less the perfect supercell's, averaged over the defect's own symmetry.", "known_error": "Against measurements, and as a share of their mean size, HSE06 missed the volumes of 12 dopants in Si, Ge, GaAs and diamond by 20% on average, the pressure shifts of 16 levels in Si, Ge, GaAs and InP by 19%, and the traceless dipoles of 6 defects in Si and diamond by 26%, with every clear sign right. Most of those levels' shifts are largely the band's own. No other host was checked, and so no oxide or nitride.", "definitions": "Strain and stress are positive in tension. The conventional cell's a lies along x and its b in the plane of x and y, and tensors are listed as xx, yy, zz, yz, xz and xy. The elastic dipole is minus the formation energy's slope in the strain, with the atoms' chemical potentials fixed. The relaxation volume is that energy's slope in the pressure, where 1 Å³ is 6.24 meV/GPa. It's the crystal's change of volume at a fixed number of sites. An atom's listed neighbours are only its nearest, and may leave out bonds that are over about a tenth longer. So these volumes and the series leave out the new site that a vacancy's atom may take elsewhere, which its formation volume and enthalpy would include. Under biaxial strain the crystal is a film on the named plane with a free face, and under uniaxial stress a bar along the named direction with free sides, both by linear elasticity. The values hold only for the printed form and its copies under the host's symmetry. Any form on an unlike site or along an unlike bond wasn't strained, though it can lie close in energy and have slopes of the other sign.", "notes": ["At the charge 0: The search met a lower arrangement of the same atoms, as another defect or with the host rebuilt, so this one is only metastable.", "At the charge 0: The search had doubts of its own about this state, such as a rearranged host or a poor fit to a point charge.", "By the search it can also take the charge -4, -3, -2 and -1, at which it wasn't strained.", "All the methods share a supercell and k-point that needn't have the host's symmetry. Where an unpaired electron has nearly equal orbitals to choose from, that can pick one or turn the dipole."], "host_crystal": {"space_group": "P4_2/mnm", "a_b_c_Å": {"HSE06": [4.408, 4.408, 2.861], "DD-r²SCAN": [4.369, 4.369, 2.844], "r²SCAN": [4.412, 4.412, 2.87]}, "volume_per_atom_Å3": {"HSE06": 9.27, "DD-r²SCAN": 9.05, "r²SCAN": 9.31}, "bulk_modulus_GPa": {"HSE06": 244, "DD-r²SCAN": 274, "r²SCAN": 241}, "elastic_constants_in_HSE06_GPa": {"C11": 330, "C12": 179, "C13": 183, "C33": 603, "C44": 158, "C66": 261}, "band_gap_eV": {"HSE06": 3.85, "DD-r²SCAN": 5.43, "r²SCAN": 2.5}, "gap_under_pressure_meV_per_GPa": {"HSE06": 52.8, "DD-r²SCAN": 52.1, "r²SCAN": 51.4, "G₀W₀": 64.3}}, "states": [{"charge": 0, "net_spin_μB": 2, "structure_in_HSE06": {"point_group_within_0.04_Å": "m", "in_words": "One O lies between the sites, with 1 O at 1.21 Å. A site of Ge, which in the perfect crystal has 6 neighbours at a mean 1.89 Å, is empty, with 5 O at 1.81 to 2.02 Å from its middle. A site of O, which in the perfect crystal has 3 neighbours at a mean 1.88 Å, is empty, with 2 Ge at 2.11 to 2.21 Å from its middle. The host's other largest moves are Ge by 0.30 Å. The largest moments, in μB, are 1.14 on O and 0.53 on O.", "nearest_atoms_Å": ["O 0.12 -0.12 -0.59", "O 0.39 -0.39 -1.74", "O -1.32 1.32 1.08", "O -1.37 1.37 -1.95", "O -1.94 -0.93 -0.42", "O 0.93 1.94 -0.42", "Ge -0.67 0.67 2.53", "Ge 1.93 -1.93 1.00"]}, "Bader_charges_and_volumes_in_HSE06": "O +0.21 e and 9.3 Å³; the perfect host's Ge +2.64 e and 5.9 Å³; the perfect host's O -1.32 e and 11.0 Å³", "elastic_dipole_eV": {"HSE06": [17.7, 17.7, 6.9, -0.2, 0.2, -10.2], "DD-r²SCAN": [17.7, 17.7, 6.3, -0.2, 0.2, -10.1], "r²SCAN": [14.7, 14.7, 5.4, 0.4, -0.4, -8.1]}, "relaxation_volume_Å3": {"HSE06": 10.6, "DD-r²SCAN": 9.2, "r²SCAN": 8.8}, "slopes_of_the_formation_energy": {"meV_per_%_of_biaxial_strain": {"(0 0 1)": {"HSE06": -313, "DD-r²SCAN": -315, "r²SCAN": -262}}, "meV_per_%_of_strain_under_uniaxial_stress": {"[1 0 0]": {"HSE06": -86, "DD-r²SCAN": -83, "r²SCAN": -69}}}}], "agreement_of_the_methods": "Each of the defect's volumes and slopes has 3 methods. Of the 3 that aren't close to zero, they agree on every sign, and their range is a median 17% of the largest size.", "series_in_HSE06": {"hydrostatic_pressure": {"volume_change_%": [-1.5, 0.0, 1.5], "pressure_GPa": [3.84, 0.0, -3.49], "band_gap_eV": [4.052, 3.854, 3.665], "charge_0": {"change_in_formation_energy_meV": [229, 0, -254], "mean_distance_from_an_empty_site_of_Ge_to_its_neighbours_less_any_that_has_left_its_site_Å": [1.929, 1.948, 1.966]}}, "biaxial_strain_on_(0 0 1)": {"strain_%": [-2.0, -1.0, 0.0, 1.0, 2.0], "stress_GPa": [-8.97, -4.23, 0.0, 3.73, 6.98], "volume_change_per_unit_strain": 1.39, "band_gap_eV": [4.126, 3.977, 3.854, 3.756, 3.685], "charge_0": {"change_in_formation_energy_meV": [545, 294, 0, -328, -683], "mean_distance_from_an_empty_site_of_Ge_to_its_neighbours_less_any_that_has_left_its_site_Å": [1.919, 1.934, 1.948, 1.96, 1.971]}}, "uniaxial_stress_along_[1 0 0]": {"strain_%": [-1.0, 0.0, 1.0], "stress_GPa": [-2.19, 0.0, 2.19], "volume_change_per_unit_strain": 0.38, "band_gap_eV": [3.891, 3.854, 3.829], "charge_0": {"change_in_formation_energy_meV": [78, 0, -94], "mean_distance_from_an_empty_site_of_Ge_to_its_neighbours_less_any_that_has_left_its_site_Å": [1.944, 1.948, 1.951]}}}, "run_times": ["HSE06 relaxation and search for lower states of the perfect supercell, in the DFT code (144 atoms): 21 s on one H200.", "HSE06 relaxation and search for lower states, in the DFT code (143 atoms): 28 s on one H200.", "HSE06 relaxations and searches for lower states under strain of the perfect supercell, in the DFT code, 2 runs (144 atoms): 35 to 42 s each on one H200.", "HSE06 relaxations and searches for lower states under strain of the perfect supercell, in the DFT code (144 atoms): 75 s on one H100.", "HSE06 relaxations and searches for lower states under strain, in the DFT code (143 atoms): 185 s on one H200.", "DD-r²SCAN relaxation and search for lower states of the perfect supercell, in the DFT code (144 atoms): 28 s on one H200.", "DD-r²SCAN relaxation and search for lower states, in the DFT code (143 atoms): 40 s on one H200.", "r²SCAN relaxation and search for lower states of the perfect supercell, in the DFT code (144 atoms): 155 s on 8 vCPUs (Intel Xeon).", "r²SCAN relaxation and search for lower states, in the DFT code (143 atoms): 454 s on 8 vCPUs (Intel Xeon)."]}